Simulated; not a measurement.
{"material": "F-43m InAs(110) on F-43m CdS(110)", "family": "junctions of semiconductors and insulators", "design": {"substrate": "CdS F-43m", "film": "InAs", "fit": 1}, "method": "One abrupt interface between two stoichiometric slabs in vacuum, at 0 K, with the film strained to the substrate. Indices are on the axes of each space group's standard setting. Each crystal was relaxed beforehand in r²SCAN+rVV10 in VASP. The learned potential PET-MAD ranked its faces and endings, and with D3 chose the arrangement, and but for magnetic metals and some other magnets set the film's thinning and inner displacements and each slab's far face, which DFT holds as they are. r²SCAN+rVV10 in our DFT code (PAW, 480 eV, dipole correction) relaxed up to 6 Å on each side of the interface, and the same atoms of each slab alone, for up to three pairs of endings. The values are those of the pair with the highest work of separation less the cost of its two cuts, which is the potential's less what the bare slabs gain in DFT. Band edges are those of the unstrained bulk crystals in HSE06, plus any spin–orbit shift from r²SCAN in VASP, lined up by the atoms' potentials in each slab's middle, and followed to the interface along any field there.", "check_against_measurements": {"summary": "The valence offsets were compared with published measurements on 103 pairs, whatever face was measured, and the conduction offsets on 40, many of them derived from measured gaps. They were 0.91 and 0.93 eV off (root mean square). Half of the valence offsets were within 0.38 eV, but 19 missed by over 1 eV, and the worst by 3.9 eV. Sorted afterwards, those with a face that is said to be made neutral by a partly filled plane, or with a warning of a field, did no better than predicting no change, and those with a gap of over 6 eV were about 1.2 eV off. The work and the dipole are unchecked. About a fifth of the library was added after this comparison: most of its magnets, ordered alloys and semimetals, every crystal of over 24 atoms, and those with Pr, Nd or a noble gas.", "properties": {"valence offset": {"bar": "missed, with a mean error in a change of 0.92 eV, against a bar of 0.35 and 1.76 for predicting no change", "least_change_taken_as_resolved": "0.95 eV"}, "conduction offset": {"bar": "missed, with a mean error in a change of 0.70 eV, against a bar of 0.35 and 1.42 for predicting no change", "least_change_taken_as_resolved": "0.95 eV"}}}, "known_limit": "Our DFT code often warns that a k-mesh, which is shifted off Γ, lacks the crystal's symmetry. For 107 bulk crystals with that warning, the HSE06 gaps were within 0.1 eV of VASP's. Its effect on the slabs is untested.", "warnings": ["Nothing tests how far the two crystals would react in time, or whether this interface could be grown. Other faces, endings or oxygen contents can give very different values."], "caution": "Some of these results are doubtful; see the notes after them.", "substrate": {"formula": "CdS", "space_group": "F-43m", "lattice_lengths_A": [5.862, 5.862, 5.862], "face": "(110)", "cells_in_the_ending": 1, "outer_planes_before_relaxing": "CdS, CdS at 2.1 Å", "on_the_relaxed_bare_face": "each element's outermost atom lies at a depth of 0.0 Å for S and 0.7 Å for Cd", "hse06_gap_eV": 2.11, "r2scan_rvv10_gap_without_spin_orbit_coupling_eV": 1.5, "spin_orbit_coupling_included": true, "bare_ionisation_energy_eV": 6.7, "bare_electron_affinity_eV": 4.59}, "film": {"formula": "InAs", "space_group": "F-43m", "lattice_lengths_A": [6.088, 6.088, 6.088], "face": "(110)", "cells_in_the_ending": 1, "outer_planes_before_relaxing": "InAs, InAs at 2.2 Å", "on_the_relaxed_bare_face": "each element's outermost atom lies at a depth of 0.0 Å for As and 0.8 Å for In", "note": "The lattice lengths are the unstrained crystal's, and the bare levels the strained film's.", "hse06_gap_eV": 0.29, "r2scan_rvv10_gap_without_spin_orbit_coupling_eV": 0.12, "spin_orbit_coupling_included": true, "bare_ionisation_energy_eV": 5.03, "bare_electron_affinity_eV": 4.74}, "fit": "1 cell of InAs(110) on 1 of CdS(110), with [1-10] along [1-10], in 24.3 Å² and 44 atoms; the film is strained by −3.7% and −3.7% in the plane and +3.2% along its normal", "values": {"valence_offset_eV": 1.39, "conduction_offset_eV": -0.43, "work_of_separation_J_per_m2": 1.24, "shortest_distance_across_A": 2.55, "interface_dipole_eV": -0.28, "alignment": "straddling (type I), with the lower conduction edge in InAs and the higher valence edge in InAs"}, "standard_errors": {}, "definitions": {"valence_offset_eV": "The film's valence edge less the substrate's.", "conduction_offset_eV": "The film's conduction edge less the substrate's.", "work_of_separation_J_per_m2": "The energy to part the interface into two relaxed slabs, with the film still strained.", "shortest_distance_across_A": "The shortest distance between an atom of the substrate and one of the film.", "interface_dipole_eV": "How far joining raises the film's levels against the substrate's, from where a common vacuum level puts them."}, "search": ["the learned potential PET-MAD, with D3's dispersion, relaxed 32 placings, and has a work of separation of 1.22 J/m² for this one", "CdS ends, before relaxing and in one cell of its face, in CdS, CdS at 2.1 Å", "InAs ends, before relaxing and in one cell of its face, in InAs, InAs at 2.2 Å"], "other_endings": [], "bonding": "shortest distance across 2.55 Å (In–S, the film's atom first); contacts within 1.17 times their covalent radii and 0.7 Å of both atoms' shortest: In–S 4.1 per nm² at 2.55 Å, As–Cd 4.1 per nm² at 2.59 Å", "structure": {"cell_A": [[4.145, 0.0, 0.0], [0.0, 5.862, 0.0], [0.0, 0.0, 60.48]], "symbols": "Cd S Cd S Cd S Cd S Cd S Cd S Cd S Cd S Cd S Cd S Cd S In As In As In As In As In As In As In As In As In As In As In As", "substrate_atoms": 22, "positions_from_the_learned_potential_A": [[0.01, 0.44, 8.19], [2.08, 1.59, 7.54], [2.08, 2.96, 9.64], [0.01, 4.42, 9.81], [0.0, 0.05, 11.87], [2.08, 1.51, 11.78], [2.07, 2.93, 13.88], [0.0, 4.4, 13.88], [0.0, 0.0, 15.95], [2.07, 1.47, 15.95], [2.07, 2.93, 18.03], [0.0, 4.4, 18.03], [0.0, 0.0, 20.1], [2.07, 1.47, 20.1], [2.07, 2.93, 22.17], [0.0, 4.4, 22.17], [4.14, 0.02, 24.21], [2.07, 1.47, 24.25], [2.07, 2.96, 26.3], [4.14, 4.4, 26.28], [4.14, 5.79, 28.4], [2.07, 1.43, 28.35], [2.06, 3.11, 52.18], [4.13, 4.44, 52.94], [4.14, 5.57, 50.53], [2.06, 1.26, 50.39], [2.06, 2.68, 48.18], [4.14, 4.23, 48.25], [4.14, 5.58, 46.0], [2.06, 1.26, 46.0], [2.06, 2.65, 43.78], [4.14, 4.2, 43.78], [4.14, 5.58, 41.56], [2.06, 1.26, 41.56], [2.06, 2.65, 39.34], [4.14, 4.2, 39.34], [4.14, 5.58, 37.12], [2.06, 1.26, 37.12], [2.06, 2.65, 34.9], [4.14, 4.19, 34.92], [4.14, 5.56, 32.71], [2.06, 1.24, 32.69], [2.07, 2.73, 30.54], [4.14, 4.24, 30.47]], "relaxed_positions_A": [[0.01, 0.44, 8.19], [2.08, 1.59, 7.54], [2.08, 2.96, 9.64], [0.01, 4.42, 9.81], [0.0, 0.05, 11.87], [2.08, 1.51, 11.78], [2.07, 2.93, 13.88], [0.0, 4.4, 13.88], [0.0, 0.0, 15.95], [2.07, 1.47, 15.95], [2.07, 2.93, 18.03], [0.0, 4.4, 18.03], [0.0, 0.0, 20.1], [2.07, 1.47, 20.1], [2.07, 2.93, 22.17], [0.0, 4.4, 22.17], [4.14, 0.02, 24.22], [2.07, 1.47, 24.24], [2.07, 2.96, 26.31], [4.14, 4.4, 26.27], [4.14, 5.8, 28.4], [2.07, 1.43, 28.36], [2.06, 3.1, 52.21], [4.14, 4.43, 52.97], [4.14, 5.56, 50.56], [2.06, 1.25, 50.41], [2.07, 2.67, 48.2], [4.14, 4.22, 48.27], [4.14, 5.58, 46.03], [2.06, 1.26, 46.03], [2.06, 2.65, 43.8], [4.14, 4.19, 43.8], [4.14, 5.58, 41.58], [2.06, 1.26, 41.58], [2.06, 2.65, 39.36], [4.14, 4.19, 39.36], [4.14, 5.58, 37.14], [2.06, 1.26, 37.14], [2.06, 2.64, 34.92], [4.14, 4.18, 34.93], [4.14, 5.56, 32.72], [2.06, 1.25, 32.7], [2.07, 2.73, 30.55], [4.14, 4.25, 30.47]], "largest_force_eV_per_A": 0.027}, "notes_on_the_results": {"warnings": ["r²SCAN all but closes InAs's gap, so its edges are less sure."]}, "run_times": ["structure search with the learned potential PET-MAD and D3 (44 atoms): 92 s on 16 vCPUs (Intel Xeon).", "r²SCAN+rVV10 potentials and edges of a bulk crystal in our DFT code, 2 runs (2 atoms): 4 to 13 s each on 16 vCPUs (AMD EPYC, Intel Xeon).", "HSE06 band edges of a bulk crystal in our DFT code, 2 runs (2 atoms): 6 to 7 s each on 16 vCPUs (AMD EPYC, Intel Xeon).", "r²SCAN+rVV10 relaxation of a slab in our DFT code, 3 runs (22 to 44 atoms): 28 to 106 s each on 16 vCPUs (AMD EPYC, Intel Xeon).", "r²SCAN+rVV10 single point of a slab in our DFT code, 3 runs (22 to 44 atoms): 13 to 66 s each on 16 vCPUs (AMD EPYC, Intel Xeon)."]}